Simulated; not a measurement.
{"property": "local vibrational modes of a defect", "host": "zinc-blende InP", "formula": "InP", "defect": "Cd on a site of In paired with P on a site of In", "symbol": "Cd_In–P_In", "charge": "+1", "space_group_of_the_host": "F-43m", "series": ["Local modes of P on a site of In paired with another defect, in zinc-blende InP", "Local modes of Cd_In–P_In in zinc-blende InP, by charge", "Local modes of Cd_In–P_In(+1) across hosts"], "method": "Every value is calculated by DFT, and not measured, in the plane-wave PAW program VASP 6.6.1, and is in the meta-GGA r²SCAN unless it's under another method's name. The cell has 64 sites, on the lattice of r²SCAN in our DFT code, with a shifted 2×2×2 k-mesh, a cutoff of 500 eV and the PAW files Cd_GW, In_d and P_GW. Its charge has a uniform background, and its forces no correction for that. Each run began with a rough one in PBEsol, from neutral atoms, whose mismatch in charge can set off a BRMIX warning there. The form and spin that it starts from were the lowest at this charge in HSE06, in a search of many sites, shapes and spins in our DFT code, on an earlier build, in which this charge is stable for some Fermi levels. That leaves out states whose carrier spreads into the host's bands. Such a search misses a lower form in about 4% of cases. r²SCAN relaxed that start, and moved the light atom (P#1) by ±0.02 Å along three axes. The other force constants began as the perfect supercell's in r²SCAN, with guessed springs for new bonds. Those that a local mode needs were then calculated, by further moves along it, until at least 95% of it lay along calculated moves. That analysis is by our own code. To compare methods, r²SCAN, the screened hybrid HSE06 and the GGAs PBEsol and RPBE were each set to relax the defect in a cell of 64 sites with one k-point, and to move it there along the highest of those modes, up to three (only the highest of a degenerate set), allowing for a small change in their shape. All keep that one lattice. Each method's own would change its values. There is no dispersion term, spin–orbit coupling, temperature or zero-point expansion of the lattice.", "lab_check": "For modes of heavier atoms, r²SCAN passed a check against 45 measured lines in semiconductors, with none in an oxide. It found no mode for one. Its harmonic values of the rest were 2.0% off on average and 9% at worst, and its changes between defects in one host were 8% off, with the right sign in 269 of the 270 that were over 3%. HSE06 was about 2% off, and PBEsol and RPBE 3 to 4% too low. Over both H and heavier atoms, 45 isotope shifts were 4.6% off. Most of the measured lines were read in abstracts, reviews and tables, and no mode in a gap of the host's bands was among them.", "known_error": "No larger cell was tried in this host. In silicon, a cell of this size with this k-mesh mostly gave wavenumbers up to 3% lower than one of 216 sites, and another structure for H beside Pt or Ag. Harder PAW files at 950 eV changed 115 defects' modes by 0.5% on average and 7% at most. Moving every atom changed three defects' by at most 0.2%. A mode near a band's edge can count as local in one cell and not in another, and one can be missed if it's weakly localised, above all in a gap, or if it lies mostly on a displaced neighbour. Under 1,000 cm⁻¹ HSE06's values, which come from its forces, are now and then rough. ", "definitions": "A local mode here lies outside the perfect crystal's phonon bands (over 1% above their top, or in a gap and 2.5% clear of them), and has at least 30% of its kinetic energy on the light atoms and their neighbours. The defect's other atoms may have modes of their own, which are given apart, and only where they were calculated and lie over 2% above the bands. The point group is that of the atoms within about 3 Å of the defect, to 0.05 Å. Modes that it makes degenerate are given as one, at their mean, since the cell's shape and its k-points can split them, and can lower the point group too. Wavenumbers are harmonic unless they're called anharmonic, and are for each element's commonest isotope. Whether a mode shows in infrared absorption or Raman scattering isn't calculated. A light atom's force constants and own wavenumbers are with every other atom held, along its three principal axes, and aren't lines of a spectrum. Its quartiles are those of the wavenumbers among which its kinetic energy along that axis is shared once all atoms move. Inside the host's bands these are rough, since they rest mostly on the perfect crystal's force constants, and are no sharp lines. A small v is a vacancy.", "notes": ["In the run with a net spin of 2 μB the energy stopped changing before the density was self-consistent, so that energy is rough.", "It may have further local modes, whose calculation didn't settle."], "structure_in_r²SCAN": {"shape": "One Cd lies on a 4-fold site of In, with 4 P at 2.53 to 2.67 Å. One P lies on a 4-fold site of In, with 4 P at 2.23 to 2.27 Å. Those two atoms are 4.16 Å apart.", "point_group": "Cs", "atoms_Å": {"P#1": "0.000 0.000 0.000", "P#2": "-1.301 -1.256 1.302", "P#3": "1.321 -1.285 -1.320", "P#4": "-1.310 1.329 -1.299", "P#5": "1.299 1.328 1.311", "Cd#6": "-2.943 0.070 2.944", "In#7": "2.929 0.083 -2.929"}, "largest_force_left_eV/Å": 0.009}, "electrons_in_r²SCAN": {"net_spin_μB": 0, "least_gap_within_one_spin_at_the_k_point_eV": 1.26, "energies_of_other_net_spins_above_it_unrelaxed_with_64_sites_and_one_k_point_eV": {"2 μB": 1.31}}, "top_of_the_host's_phonon_bands_in_r²SCAN": "341 cm⁻¹, from the force constants of a perfect cell of 216 sites. Those lack the long-range field of the longest longitudinal optical waves, which may lie higher, or in a gap. Without that field a gap among the optical bands can also close, and a mode in it then isn't listed.", "local_modes": [{"r²SCAN_wavenumber_cm⁻¹": 395, "degeneracy": 1, "lies": "16% above the host's phonon bands", "shares_of_its_kinetic_energy": {"P#1": 0.62, "P#2": 0.24, "P#3": 0.04, "P#4": 0.03, "P#5": 0.03}, "moves_for_a_longest_of_1": {"P#1": "0.63 0.45 -0.63", "P#2": "-0.37 -0.33 0.38", "P#3": "-0.19 -0.03 0.19", "P#4": "-0.10 -0.12 0.15", "P#5": "-0.15 -0.12 0.11"}, "changes_of_bonds_with_those_moves": {"P#1–P#2": 1.61, "P#1–P#3": -0.69, "P#1–P#4": -0.36, "P#1–P#5": -0.35}, "direction_of_P#1's_move": "9° from a ⟨111⟩ direction", "by_method_with_64_sites_and_one_k_point_cm⁻¹": {"r²SCAN": 397, "HSE06": 413, "PBEsol": 385, "RPBE": 396}, "methods'_range_as_%_of_their_mean": 7.1}, {"r²SCAN_wavenumber_cm⁻¹": 377, "degeneracy": 1, "lies": "10% above the host's phonon bands", "shares_of_its_kinetic_energy": {"P#1": 0.59, "P#3": 0.15, "P#4": 0.09, "P#5": 0.07, "P#2": 0.03}, "moves_for_a_longest_of_1": {"P#1": "-0.38 0.89 0.26", "P#2": "0.06 -0.21 -0.02", "P#3": "0.25 -0.37 -0.22", "P#4": "0.18 -0.34 0.02", "P#5": "0.03 -0.31 -0.13"}, "changes_of_bonds_with_those_moves": {"P#1–P#2": 0.2, "P#1–P#3": 1.36, "P#1–P#4": -0.91, "P#1–P#5": -0.68}, "direction_of_P#1's_move": "26° from a ⟨110⟩ direction", "by_method_with_64_sites_and_one_k_point_cm⁻¹": {"r²SCAN": 376, "HSE06": 397, "PBEsol": 369, "RPBE": 378}, "methods'_range_as_%_of_their_mean": 7.2}, {"r²SCAN_wavenumber_cm⁻¹": 375, "degeneracy": 1, "lies": "10% above the host's phonon bands", "shares_of_its_kinetic_energy": {"P#1": 0.59, "P#5": 0.12, "P#4": 0.11, "P#2": 0.05, "P#3": 0.04}, "moves_for_a_longest_of_1": {"P#1": "-0.68 -0.08 -0.73", "P#2": "0.20 0.02 0.21", "P#3": "0.17 0.04 0.21", "P#4": "0.30 -0.08 0.31", "P#5": "0.30 0.14 0.32"}, "changes_of_bonds_with_those_moves": {"P#1–P#3": -0.12, "P#1–P#4": -1.16, "P#1–P#5": 1.29}, "direction_of_P#1's_move": "5° from a ⟨110⟩ direction", "by_method_with_64_sites_and_one_k_point_cm⁻¹": {"r²SCAN": 375, "HSE06": 391, "PBEsol": 366, "RPBE": 377}, "methods'_range_as_%_of_their_mean": 6.5}, {"r²SCAN_wavenumber_cm⁻¹": 263, "degeneracy": 1, "lies": "in the gap between the host's phonon bands, from 179 to 295 cm⁻¹", "motion": "It's mostly a motion of other atoms, with under a tenth of its kinetic energy on P#1.", "shares_of_its_kinetic_energy": {"P#4": 0.34, "P#5": 0.33, "P#2": 0.18, "P#3": 0.05}, "moves_for_a_longest_of_1": {"P#2": "-0.49 -0.04 -0.54", "P#3": "-0.26 -0.01 -0.27", "P#4": "0.49 0.81 0.33", "P#5": "0.28 -0.77 0.54"}}, {"r²SCAN_wavenumber_cm⁻¹": 258, "degeneracy": 1, "lies": "in the gap between the host's phonon bands, from 179 to 295 cm⁻¹", "motion": "It's mostly a motion of other atoms, with under a tenth of its kinetic energy on P#1.", "shares_of_its_kinetic_energy": {"P#4": 0.27, "P#5": 0.25, "P#3": 0.23, "P#2": 0.15}, "moves_for_a_longest_of_1": {"P#2": "-0.51 0.00 -0.53", "P#3": "0.63 0.01 0.67", "P#4": "0.58 -0.23 -0.78", "P#5": "-0.73 0.22 0.57"}}, {"r²SCAN_wavenumber_cm⁻¹": 253, "degeneracy": 1, "lies": "in the gap between the host's phonon bands, from 179 to 295 cm⁻¹", "motion": "It's mostly a motion of other atoms, with under a tenth of its kinetic energy on P#1.", "shares_of_its_kinetic_energy": {"P#2": 0.53, "P#3": 0.18, "P#5": 0.1, "P#4": 0.09}, "moves_for_a_longest_of_1": {"P#2": "-0.44 0.80 0.41", "P#3": "-0.18 -0.53 0.18", "P#4": "0.32 0.01 -0.27", "P#5": "0.30 -0.05 -0.31", "Cd#6": "0.05 -0.07 -0.05", "In#7": "0.03 0.05 -0.03"}}, {"r²SCAN_wavenumber_cm⁻¹": 193, "degeneracy": 1, "lies": "in the gap between the host's phonon bands, from 179 to 295 cm⁻¹", "shares_of_its_kinetic_energy": {"P#1": 0.22, "P#4": 0.15, "P#3": 0.11, "P#2": 0.1, "P#5": 0.08}, "moves_for_a_longest_of_1": {"P#1": "-0.10 0.99 -0.13", "P#2": "0.19 0.58 -0.26", "P#3": "-0.25 0.64 0.14", "P#4": "-0.33 0.67 -0.31", "P#5": "0.13 0.58 0.12"}, "direction_of_P#1's_move": "9° from a ⟨100⟩ direction"}, {"r²SCAN_wavenumber_cm⁻¹": 189, "degeneracy": 1, "lies": "in the gap between the host's phonon bands, from 179 to 295 cm⁻¹", "shares_of_its_kinetic_energy": {"P#1": 0.21, "P#5": 0.21, "P#4": 0.14, "P#2": 0.04, "P#3": 0.04}, "moves_for_a_longest_of_1": {"P#1": "0.69 0.17 0.71", "P#2": "0.33 0.10 0.28", "P#3": "0.25 0.10 0.34", "P#4": "0.56 -0.22 0.54", "P#5": "0.62 0.44 0.65", "Cd#6": "-0.04 0.01 -0.05", "In#7": "-0.05 0.01 -0.08"}, "direction_of_P#1's_move": "10° from a ⟨110⟩ direction"}, {"r²SCAN_wavenumber_cm⁻¹": 184, "degeneracy": 1, "lies": "in the gap between the host's phonon bands, from 179 to 295 cm⁻¹", "shares_of_its_kinetic_energy": {"P#2": 0.19, "P#1": 0.18, "P#3": 0.13, "In#7": 0.09, "P#4": 0.03, "P#5": 0.03, "Cd#6": 0.03}, "moves_for_a_longest_of_1": {"P#1": "-0.70 -0.05 0.68", "P#2": "-0.70 -0.24 0.67", "P#3": "-0.55 0.28 0.55", "P#4": "-0.28 -0.03 0.28", "P#5": "-0.30 -0.03 0.26", "Cd#6": "0.15 -0.04 -0.14", "In#7": "0.24 0.09 -0.24"}, "changes_of_bonds_with_those_moves": {"P#1–P#2": 0.1}}], "light_atoms_in_r²SCAN": [{"atom": "P#1", "neighbours_Å": {"P#2": 2.228, "P#3": 2.267, "P#4": 2.273, "P#5": 2.274}, "principal_axes": [{"axis": "-0.63 -0.45 0.63", "force_constant_eV/Å²": 12.5, "own_wavenumber_cm⁻¹": 331, "quartiles_cm⁻¹": [180, 390, 390]}, {"axis": "-0.39 0.89 0.25", "force_constant_eV/Å²": 11.4, "own_wavenumber_cm⁻¹": 317, "quartiles_cm⁻¹": [190, 380, 380]}, {"axis": "-0.67 -0.09 -0.74", "force_constant_eV/Å²": 11.3, "own_wavenumber_cm⁻¹": 315, "quartiles_cm⁻¹": [190, 380, 380]}]}], "bonds_by_method_with_64_sites_and_one_k_point_Å": {"mean from P#1 to P#2, P#3, P#4 and P#5": {"r²SCAN": 2.26, "HSE06": 2.259, "PBEsol": 2.268, "RPBE": 2.261}}, "host_crystal": {"primitive_cell_Å": ["2.9534 -2.9534 0.0000", "-2.9534 0.0000 -2.9533", "2.9534 2.9534 0.0000"], "supercell_matrices": {"64 sites": [[-2, -4, -2], [-2, 0, 2], [-2, 0, -2]]}}, "run_times": ["r²SCAN relaxation, force constants and local modes, in VASP, in the small cell, on a 2×2×2 k-mesh (64 atoms): 8,457 s on 32 vCPUs (AMD EPYC).", "r²SCAN relaxation and displacements, in VASP, in the small cell (64 atoms): 1,837 s on 16 vCPUs (AMD EPYC).", "HSE06 relaxation and displacements, in VASP, in the small cell (64 atoms): 2,648 s on 32 vCPUs (Intel Xeon).", "PBEsol relaxation and displacements, in VASP, in the small cell (64 atoms): 457 s on 16 vCPUs (Intel Xeon).", "RPBE relaxation and displacements, in VASP, in the small cell (64 atoms): 1,025 s on 16 vCPUs (AMD EPYC).", "r²SCAN single point at another spin, in VASP, in the small cell (64 atoms): 237 s on 16 vCPUs (Intel Xeon)."]}